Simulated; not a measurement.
{"material": "amorphous Ge₃₈Ga₆S₃₃Se₂₃", "family": "chalcogenide glasses", "design": {"Ge": 38, "As": 0, "Sb": 0, "Si": 0, "Ga": 6, "chalcogens": {"S": 59, "Se": 41}}, "nominal_atomic_percent": {"Ge": 38, "Ga": 6, "S": 33.04, "Se": 22.96}, "method": "One small cell of this glass, which a learned potential quenched from the melt. r²SCAN-D3 in the DFT code relaxed the atoms without spin, in a cell whose volume the potential had set, and HSE06 was run on the result. A gap lies between a cell's highest filled and lowest empty levels at Γ. The gap without tail states leaves about four orbitals per hundred atoms out of each band. The formation energy is from the elements' crystals, with no correction. The quench is many orders of magnitude faster than any real melt's, and the glass has no hydrogen or pores, so a deposited film may be denser or lighter. This composition may crystallise or unmix when it is really melted. In tests r²SCAN-D3 lowered the potential's resting cells by 20 to 75 meV/atom, so the potential's structures are approximate.", "check_against_measurements": "None of these values has been checked against measurements.", "atoms_in_the_cell": {"Ga": 4, "Ge": 31, "S": 27, "Se": 19}, "shows_crystalline_order": false, "formation_energy_ev_per_atom": -0.249, "r2scan_gap_ev": 1.01, "r2scan_gap_without_tail_states_ev": 1.681, "hse06_gap_ev": 1.472, "hse06_gap_without_tail_states_ev": 2.181, "relaxation": {"converged": true, "steps": 27, "energy_change_ev": -2.19, "largest_force_left_ev_per_angstrom": 0.045}, "structure_from_the_learned_potential": {"cubic_cell_side_angstrom": 12.766, "positions_angstrom": {"Ga": [[7.327, 0.35, 8.897], [8.505, 10.252, 3.236], [10.327, 9.053, 6.189], [8.184, 4.711, 12.13]], "Ge": [[12.353, 4.317, 4.834], [0.005, 12.001, 0.134], [6.75, 11.393, 12.684], [3.241, 11.95, 9.854], [12.146, 2.126, 6.121], [1.748, 1.25, 6.655], [0.627, 7.563, 7.541], [1.94, 1.192, 10.708], [3.802, 12.181, 4.698], [0.942, 9.838, 10.451], [5.339, 10.759, 10.635], [3.922, 0.525, 7.848], [12.701, 4.243, 8.932], [7.336, 4.866, 7.954], [4.293, 6.281, 5.046], [10.18, 7.302, 0.773], [0.444, 2.323, 0.723], [3.648, 4.257, 12.376], [7.347, 1.942, 1.11], [5.24, 7.327, 8.572], [11.338, 12.277, 8.838], [9.063, 12.229, 12.306], [9.129, 12.593, 5.813], [2.48, 9.13, 4.091], [12.095, 9.209, 3.166], [2.896, 2.733, 5.023], [6.079, 5.053, 2.191], [9.196, 7.541, 9.659], [11.947, 4.903, 11.629], [10.781, 10.449, 0.011], [1.323, 7.467, 11.436]], "S": [[1.632, 6.478, 9.42], [10.644, 10.823, 2.535], [1.388, 3.537, 3.568], [6.915, 2.85, 11.919], [12.504, 1.018, 11.367], [11.013, 0.597, 4.891], [1.969, 10.519, 8.608], [9.384, 1.026, 1.144], [6.177, 6.576, 3.863], [11.711, 7.126, 2.551], [11.674, 7.23, 11.528], [1.221, 9.766, 2.244], [4.253, 1.394, 3.785], [11.481, 10.289, 10.142], [3.98, 7.792, 6.738], [7.467, 3.387, 2.815], [4.422, 4.205, 5.845], [9.682, 11.006, 7.353], [4.999, 11.817, 6.552], [12.338, 9.621, 5.317], [11.158, 2.633, 8.055], [6.913, 10.893, 9.07], [4.122, 4.115, 1.889], [7.651, 12.06, 4.273], [2.747, 1.964, 12.7], [0.406, 0.386, 1.981], [1.642, 12.202, 5.21]], "Se": [[9.368, 0.693, 10.237], [5.251, 5.088, 9.258], [10.805, 7.196, 7.706], [7.323, 9.509, 1.241], [9.096, 5.021, 9.887], [2.072, 3.052, 9.23], [2.113, 11.002, 12.233], [6.701, 6.306, 0.285], [7.468, 7.456, 7.694], [4.44, 10.369, 3.345], [8.668, 8.424, 4.681], [5.718, 0.228, 1.337], [2.556, 6.761, 3.543], [4.677, 8.435, 10.635], [5.352, 1.655, 9.411], [1.368, 5.366, 0.16], [0.926, 5.145, 6.739], [10.198, 4.687, 0.736], [7.945, 1.517, 6.908]]}}, "structure_relaxed_by_dft": {"cubic_cell_side_angstrom": 12.766, "positions_angstrom": {"Ga": [[7.333, 0.327, 8.895], [8.518, 10.322, 3.221], [10.267, 9.031, 6.144], [8.363, 4.528, 12.118]], "Ge": [[12.111, 4.162, 4.904], [12.68, 12.327, 0.136], [6.715, 11.342, 12.717], [3.281, 12.061, 9.822], [12.216, 2.069, 6.328], [1.847, 1.182, 6.61], [0.659, 7.507, 7.427], [2.131, 1.276, 10.83], [3.806, 12.17, 4.703], [0.859, 9.931, 10.692], [5.34, 10.807, 10.639], [3.959, 0.481, 7.841], [0.06, 4.087, 9.014], [7.268, 4.946, 7.858], [4.166, 6.143, 5.103], [10.16, 8.055, 0.426], [0.81, 2.71, 1.143], [4.333, 3.93, 12.283], [7.257, 1.804, 1.339], [5.15, 7.357, 8.555], [11.24, 12.169, 8.828], [8.989, 12.186, 12.307], [9.199, 12.603, 5.872], [2.654, 9.017, 3.719], [11.961, 9.317, 3.179], [2.812, 2.625, 4.863], [6.225, 4.975, 2.36], [8.989, 7.629, 9.524], [11.997, 4.926, 11.379], [10.832, 10.614, 0.104], [0.886, 7.479, 11.124]], "S": [[1.68, 6.531, 9.32], [10.675, 11.028, 2.559], [1.291, 3.687, 3.527], [6.806, 2.811, 12.143], [12.685, 1.048, 11.18], [11.219, 0.441, 5.128], [1.865, 10.55, 8.842], [9.269, 0.885, 1.222], [6.077, 6.531, 4.007], [11.667, 7.437, 2.083], [11.377, 7.11, 11.129], [1.242, 10.134, 2.559], [4.124, 1.323, 3.597], [11.424, 10.29, 10.334], [3.746, 7.695, 6.742], [7.415, 3.188, 3.075], [4.289, 4.059, 5.8], [9.561, 10.907, 7.368], [5.094, 11.897, 6.489], [12.343, 9.378, 5.321], [11.247, 2.644, 8.267], [6.858, 10.874, 9.035], [4.2, 4.316, 1.819], [7.775, 12.171, 4.248], [3.008, 1.931, 0.037], [0.217, 0.695, 2.01], [1.693, 12.075, 5.312]], "Se": [[9.376, 0.641, 10.271], [5.143, 5.11, 9.134], [10.664, 7.224, 7.675], [7.258, 9.484, 1.314], [8.953, 5.071, 9.833], [2.227, 3.113, 9.322], [1.927, 11.055, 12.457], [7.37, 6.226, 0.711], [7.282, 7.557, 7.532], [4.632, 10.191, 3.525], [8.77, 8.362, 4.479], [5.607, 0.104, 1.371], [2.263, 6.727, 3.73], [4.691, 8.49, 10.634], [5.421, 1.764, 9.304], [1.247, 5.592, 12.597], [0.78, 5.051, 6.779], [10.589, 3.773, 0.083], [8.091, 1.537, 6.984]]}}, "run_times": ["a learned potential's quench at 0.5 K/ps in LAMMPS, 4 melts to a run, 4 runs (400 to 402 atoms): 5,203 to 5,477 s each on 4 vCPUs (Intel Xeon).", "a learned potential's quench of 6 small cells in LAMMPS (78 atoms): 190 s on 4 vCPUs (Intel Xeon).", "r²SCAN-D3 relaxation, 6 runs (78 to 81 atoms): 93 to 429 s each on 16 vCPUs (AMD EPYC, Intel Xeon).", "r²SCAN-D3 single point, 6 runs (78 to 81 atoms): 9 to 33 s each on 16 vCPUs (AMD EPYC, Intel Xeon).", "HSE06 single point, 6 runs (78 to 81 atoms): 33 to 59 s each on 16 vCPUs (AMD EPYC, Intel Xeon)."]}